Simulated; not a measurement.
{"series": "Adsorption of HCl on wurtzite ZnO(10-10), beyond DFT", "what_changes": "how the surface is ended", "about": "These values are gathered from the members' own records, and the series may have further members that aren't given here. A pair of members is compared in the methods that have both. The methods disagree on it if two put it in opposite orders, each by more than any stated margin, and it's otherwise too close to tell if one is within that margin. Signs are counted likewise. A percentage is null where the mean size is within the margin. Agreement between methods doesn't show that they're right.", "quantities": [{"quantity": "adsorption energy, in eV", "methods_and_checks": ["Plane-wave PAW DFT, with one adsorbate in a periodic slab's cell. A learned potential proposed the poses, r²SCAN+rVV10 relaxed the best, and the other functionals took its lowest structure, which they relaxed again on metals and left as it was elsewhere, so another form may be lower in them. Each value is for the lowest structure found in which the adsorbate stays whole, counted from the clean slab and the free adsorbate, and is negative for binding. A member that reacted in every start, or in effect in its lowest structure, is missing. Reactions weren't searched for and no barrier was calculated, so a member with no remark on a lower product may be only metastable too. Members can also differ in their cell, as each one's coverage shows, and unlike surfaces in their slab's thickness and in how fully they're ended. The methods beyond DFT are single points on r²SCAN+rVV10's structures. The RPA takes the whole slab and PBEsol's orbitals, and rSE adds renormalised single excitations. A CCSD(T)-corrected value is RPA+rSE's on the slab, or failing that r²SCAN+rVV10's, plus CCSD(T)'s difference from it on a capped cluster."], "members": [{"member": "fluorinated wurtzite ZnO(10-10), with 11.9 F per nm²", "note": "0.7 per nm²; hydrogen-bonded; counted from a metastable form of the clean slab; the search also met a lower product of a reaction, at -1.73 eV in r²SCAN+rVV10; in r²SCAN+rVV10 its class is unchecked against measurements; in RPA+rSE its class is unchecked against measurements; a value beyond DFT has a doubt", "RPA+rSE": -0.38, "RPA": -0.2, "r²SCAN+rVV10": -0.46, "rev-vdW-DF2": -0.3, "RPBE-D3": -0.24, "HSE06-D3": -0.35, "ωB97M-V": -0.38}, {"member": "hydroxylated wurtzite ZnO(10-10), with 3.0 terminal OH, 3.0 bridging OH and 3.0 H₂O per nm²", "note": "0.7 per nm²; hydrogen-bonded; the search also met a lower product of a reaction, at -1.22 eV in r²SCAN+rVV10; in r²SCAN+rVV10 its class is unchecked against measurements; in RPA+rSE its class is unchecked against measurements", "RPA+rSE": -0.38, "RPA": -0.25, "r²SCAN+rVV10": -0.49, "rev-vdW-DF2": -0.45, "RPBE-D3": -0.45, "HSE06-D3": -0.48, "ωB97M-V": -0.37}], "agreement": {"margin": 0.05, "all methods": {"on_each_member's_sign": {"agree": 2, "disagree": 0}, "on_each_pair's_order": {"agree": 0, "disagree": 0, "too_close_to_tell": 1}}, "RPA against RPA+rSE": {"on_each_member's_sign": {"agree": 2, "disagree": 0}, "on_each_pair's_order": {"agree": 0, "disagree": 0, "too_close_to_tell": 1}, "mean_difference": 0.155, "mean_absolute_difference_as_percent_of_the_mean_size": 40.8, "mean_absolute_difference_in_changes_between_members_as_percent_of_their_mean_size": null}, "r²SCAN+rVV10 against RPA+rSE": {"on_each_member's_sign": {"agree": 2, "disagree": 0}, "on_each_pair's_order": {"agree": 0, "disagree": 0, "too_close_to_tell": 1}, "mean_difference": -0.095, "mean_absolute_difference_as_percent_of_the_mean_size": 25.0, "mean_absolute_difference_in_changes_between_members_as_percent_of_their_mean_size": null}, "rev-vdW-DF2 against RPA+rSE": {"on_each_member's_sign": {"agree": 2, "disagree": 0}, "on_each_pair's_order": {"agree": 0, "disagree": 0, "too_close_to_tell": 1}, "mean_difference": 0.005, "mean_absolute_difference_as_percent_of_the_mean_size": 19.7, "mean_absolute_difference_in_changes_between_members_as_percent_of_their_mean_size": null}, "RPBE-D3 against RPA+rSE": {"on_each_member's_sign": {"agree": 2, "disagree": 0}, "on_each_pair's_order": {"agree": 0, "disagree": 0, "too_close_to_tell": 1}, "mean_difference": 0.035, "mean_absolute_difference_as_percent_of_the_mean_size": 27.6, "mean_absolute_difference_in_changes_between_members_as_percent_of_their_mean_size": null}, "HSE06-D3 against RPA+rSE": {"on_each_member's_sign": {"agree": 2, "disagree": 0}, "on_each_pair's_order": {"agree": 0, "disagree": 0, "too_close_to_tell": 1}, "mean_difference": -0.035, "mean_absolute_difference_as_percent_of_the_mean_size": 17.1, "mean_absolute_difference_in_changes_between_members_as_percent_of_their_mean_size": null}, "ωB97M-V against RPA+rSE": {"on_each_member's_sign": {"agree": 2, "disagree": 0}, "on_each_pair's_order": {"agree": 0, "disagree": 0, "too_close_to_tell": 1}, "mean_difference": 0.005, "mean_absolute_difference_as_percent_of_the_mean_size": 1.3, "mean_absolute_difference_in_changes_between_members_as_percent_of_their_mean_size": null}}}]}